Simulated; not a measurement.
{"formula": "Y3Ga5SnO14", "space_group": "P321", "property": "phonon spectrum", "method": {"name": "harmonic phonons by finite displacements in r²SCAN", "program": "Our DFT code for the forces and phonopy 4.13 for the interpolation, with our own scripts for the force constants and sums", "known_error": "In our tests of r²SCAN, 11 of 136 crystals with a measured structure had an imaginary mode, and in 7 crystals whose lowest mode was at 20i to 73i cm⁻¹, VASP's lay within 9 cm⁻¹ of it."}, "notes": ["The force constants are from frozen waves at 4 distinct wavevectors, on a superlattice that is at least 10 Å across.", "The LO–TO splitting is from Born charges and ε∞ found by perturbation theory in our DFT code with r²SCAN.", "The zone's boundary is listed only where a wave doubles the cell.", "The dispersion's lines are in the reciprocal axes of the conventional cell, and run from Γ up to the wave that doubles the primitive cell. A point with * is interpolated, which is least sure for the lowest branches, and can make a real mode imaginary. At ζ = 0 the longitudinal modes have their shift for that direction.", "A negative frequency is an imaginary one.", "The values leave out spin–orbit coupling.", "The remaining notes are on the crystal's structure and ground state.", "The gap in r²SCAN is typically 20 to 30% too narrow, by our tests."], "caution": "Some of these results are doubtful; see the notes after them.", "values": {"has_imaginary_modes": true, "most_imaginary_frequency_cm-1": -60, "most_imaginary_at": "Γ", "highest_frequency_cm-1": 759, "optical_frequencies_at_gamma_cm-1": [-60, 67, 67, 85, 85, 106, 116, 116, 128, 128, 152, 154, 165, 165, 174, 178, 197, 197, 215, 215, 227, 230, 236, 236, 244, 244, 271, 271, 277, 287, 296, 296, 322, 322, 336, 336, 351, 356, 356, 363, 445, 445, 502, 502, 525, 540, 540, 542, 555, 580, 580, 592, 597, 597, 607, 639, 639, 662, 664, 691, 700, 700, 716, 716, 738, 755], "frequencies_at_zone_boundary_cm-1": {"M": [21, 40, 45, 50, 61, 83, 84, 106, 117, 120, 122, 133, 139, 149, 159, 161, 168, 179, 185, 189, 192, 199, 201, 213, 219, 240, 249, 251, 264, 265, 270, 283, 289, 292, 310, 315, 331, 339, 342, 350, 352, 365, 399, 445, 446, 507, 518, 523, 540, 545, 552, 564, 576, 584, 592, 604, 604, 618, 644, 662, 663, 687, 694, 699, 705, 706, 735, 747, 749], "A": [30, 30, 75, 75, 89, 93, 93, 113, 117, 117, 131, 131, 140, 142, 142, 157, 179, 179, 189, 192, 192, 193, 219, 229, 229, 241, 241, 243, 245, 245, 270, 270, 270, 296, 296, 304, 312, 312, 339, 339, 377, 377, 386, 465, 465, 509, 509, 535, 539, 539, 548, 564, 564, 571, 600, 600, 604, 643, 651, 651, 668, 668, 681, 698, 720, 721, 721, 747, 759], "L": [41, 58, 67, 70, 86, 102, 105, 112, 112, 123, 125, 135, 142, 144, 149, 163, 165, 176, 177, 184, 194, 210, 220, 222, 225, 236, 236, 246, 252, 260, 265, 268, 286, 288, 296, 311, 320, 327, 334, 337, 368, 369, 395, 460, 471, 488, 499, 531, 539, 548, 554, 556, 577, 594, 596, 608, 610, 618, 647, 649, 662, 673, 682, 709, 720, 724, 728, 741, 741]}, "dispersion_cm-1": {"(ζ, 0, 0)": {"ζ = 0": [-60, 0, 0, 0, 67, 82, 85, 96, 106, 116, 126, 128, 136, 152, 154, 165, 173, 174, 178, 197, 199, 215, 216, 227, 230, 236, 238, 244, 271, 271, 277, 287, 290, 296, 300, 322, 325, 336, 336, 351, 356, 363, 395, 445, 449, 502, 515, 525, 540, 542, 555, 562, 580, 585, 592, 597, 607, 624, 639, 662, 664, 688, 691, 700, 702, 716, 733, 738, 755], "ζ = 1/4*": [-51, 18, 28, 57, 74, 75, 86, 96, 108, 118, 125, 135, 140, 144, 157, 163, 169, 176, 180, 191, 196, 206, 210, 220, 225, 236, 245, 250, 265, 269, 279, 282, 291, 295, 303, 318, 325, 337, 340, 349, 357, 364, 397, 445, 448, 505, 517, 524, 540, 543, 553, 563, 578, 584, 592, 599, 607, 621, 641, 662, 664, 688, 690, 702, 704, 710, 734, 742, 753], "ζ = 1/2": [21, 40, 45, 50, 61, 83, 84, 106, 117, 120, 122, 133, 139, 149, 159, 161, 168, 179, 185, 189, 192, 199, 201, 213, 219, 240, 249, 251, 264, 265, 270, 283, 289, 292, 310, 315, 331, 339, 342, 350, 352, 365, 399, 445, 446, 507, 518, 523, 540, 545, 552, 564, 576, 584, 592, 604, 604, 618, 644, 662, 663, 687, 694, 699, 705, 706, 735, 747, 749]}, "(ζ, ζ, 0)": {"ζ = 0": [-60, 0, 0, 0, 67, 82, 85, 96, 106, 116, 126, 128, 136, 152, 154, 165, 173, 174, 178, 197, 199, 215, 216, 227, 230, 236, 238, 244, 271, 271, 277, 287, 290, 296, 300, 322, 325, 336, 336, 351, 356, 363, 395, 445, 449, 502, 515, 525, 540, 542, 555, 562, 580, 585, 592, 597, 607, 624, 639, 662, 664, 688, 691, 700, 702, 716, 733, 738, 755], "ζ = 1/3*": [30, 38, 38, 60, 75, 75, 91, 106, 106, 122, 122, 128, 143, 151, 151, 170, 174, 181, 181, 190, 190, 199, 199, 201, 232, 232, 248, 253, 262, 262, 276, 276, 284, 305, 305, 308, 339, 339, 343, 355, 356, 356, 398, 445, 445, 514, 514, 522, 540, 548, 548, 564, 579, 579, 599, 605, 607, 607, 649, 662, 662, 686, 695, 695, 705, 705, 737, 748, 748], "ζ = 1/2": [21, 40, 45, 50, 61, 83, 84, 106, 117, 120, 122, 133, 139, 149, 159, 161, 168, 179, 185, 189, 192, 199, 201, 213, 219, 240, 249, 251, 264, 265, 270, 283, 289, 292, 310, 315, 331, 339, 342, 350, 352, 365, 399, 445, 446, 507, 518, 523, 540, 545, 552, 564, 576, 584, 592, 604, 604, 618, 644, 662, 663, 687, 694, 699, 705, 706, 735, 747, 749]}, "(0, 0, ζ)": {"ζ = 0": [0, 0, 0, 15, 67, 67, 85, 85, 113, 116, 116, 128, 128, 152, 156, 165, 165, 178, 197, 197, 205, 215, 215, 227, 231, 236, 236, 244, 244, 271, 271, 277, 290, 296, 296, 322, 322, 336, 336, 356, 356, 363, 366, 445, 445, 502, 502, 529, 540, 540, 555, 580, 580, 587, 592, 597, 597, 639, 639, 646, 664, 691, 700, 700, 716, 716, 734, 751, 755], "ζ = 1/4*": [22, 33, 52, 56, 77, 87, 95, 100, 108, 112, 131, 132, 139, 145, 161, 164, 174, 175, 176, 182, 196, 212, 212, 219, 234, 238, 239, 246, 249, 255, 258, 277, 290, 295, 306, 316, 319, 326, 326, 350, 365, 366, 382, 445, 471, 486, 516, 529, 541, 542, 563, 566, 567, 574, 590, 604, 607, 642, 644, 647, 672, 673, 693, 694, 719, 722, 728, 750, 756], "ζ = 1/2": [30, 30, 75, 75, 89, 93, 93, 113, 117, 117, 131, 131, 140, 142, 142, 157, 179, 179, 189, 192, 192, 193, 219, 229, 229, 241, 241, 243, 245, 245, 270, 270, 270, 296, 296, 304, 312, 312, 339, 339, 377, 377, 386, 465, 465, 509, 509, 535, 539, 539, 548, 564, 564, 571, 600, 600, 604, 643, 651, 651, 668, 668, 681, 698, 720, 721, 721, 747, 759]}}, "density_of_states": {"bin_width_cm-1": 40, "percent_of_modes": [2, 4, 7, 8, 9, 7, 8, 6, 6, 4, 0, 3, 3, 7, 5, 4, 5, 5, 5], "percent_imaginary": 0.4}, "mean_frequency_cm-1": null, "zero_point_energy_meV_per_atom": null, "vibrational_entropy_J_per_K_mol_atoms": null, "isochoric_heat_capacity_J_per_K_mol_atoms": null}, "structure": {"cell": {"a": 7.997, "c": 5.099}, "sites": [["Y", "3e", 0.4266, 0, 0], ["Ga", "2d", "1/3", "2/3", 0.4647], ["Ga", "3f", 0.7554, 0, 0.5], ["Sn", "1a", 0, 0, 0], ["O", "2d", "1/3", "2/3", 0.8188], ["O", "6g", 0.0721, 0.2303, 0.7535], ["O", "6g", 0.1334, 0.6714, 0.2889]], "relaxed_in": "r²SCAN", "starting_structure": "a guess, made by putting other elements into another crystal's structure, and relaxing or resizing it with learned potentials"}, "ground_state": {"method": "r²SCAN", "program": "our DFT code", "energy_above_hull_meV_per_atom": 64, "magnetic_order": "none"}, "notes_on_the_results": {"notes": ["There are imaginary modes at 1 of the 4 wavevectors that were calculated. The lowest calculated mode is 60i cm⁻¹ at Γ. It has 66% of its kinetic energy on O and 32% on Y. O moves furthest. So the crystal would distort at 0 K, unless zero-point motion prevents it. Heat can make such a structure stable, which harmonic phonons can't show.", "The optical frequencies at Γ are without the shift of the longitudinal modes, which takes none above the highest.", "The sums over the modes don't count as values, since they need every mode to be real. With every imaginary mode, which is 0.4% of all, taken as a real one of the same size, the sums over the zone give a mean frequency of 359 cm⁻¹, a zero-point energy of 66.8 meV per atom, and at 298 K an entropy of 20.9 and a heat capacity of 18.9 J/(K·mol of atoms). The lowest gap in the spectrum runs from 399 to 440 cm⁻¹."]}, "run_times": {"this_property": ["Our DFT code, r²SCAN single point (23 atoms, 72 k-points): 20 s on 4 vCPUs (AMD EPYC).", "Our DFT code, r²SCAN single point, 110 runs: from 8 s (23 atoms, 72 k-points) to 40 s (46 atoms, 36 k-points) on 16 vCPUs, summing to 39 min.", "Our DFT code, r²SCAN DFPT permittivity and Born charges with their ground state (23 atoms, 36 k-points, further k-points of its own for the field's response): 20 s on 16 vCPUs (AMD EPYC).", "phonopy, phonon spectrum and thermal properties from given force constants (23 atoms): 15 s on 4 vCPUs (Intel Xeon).", "phonopy, phonon density of states from given force constants (23 atoms): 5 s on 4 vCPUs (Intel Xeon).", "phonopy, phonon dispersion from given force constants (23 atoms): 2 s on 4 vCPUs (Intel Xeon).", "Together these used 10 vCPU-hours."]}}